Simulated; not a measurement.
{"series": "Wet etching by H₂PO₄⁻, with 3 further water molecules: SiF–NHSiH₃, with F or NHSiH₃ on the centre", "what_changes": "the number of NHSiH₃ groups on the centre", "about": "These values are gathered from the members' own records, and the series may have further members that aren't given here. A pair of members is compared in the methods that have both. The methods disagree on it if two put it in opposite orders, each by more than any stated margin, and it's otherwise too close to tell if one is within that margin. Signs are counted likewise. A percentage is null where the mean size is within the margin. Agreement between methods doesn't show that they're right.", "quantities": [{"quantity": "the free-energy barrier at 25 °C, in kJ/mol, as the largest rise from the separate reactants, their complex or an intermediate", "methods_and_checks": ["Each cluster is a free molecule, whose name gives the bond that breaks after a dash, or as atoms 1 and 2 of its SMILES, and one step's rate isn't a film's etch rate. The functionals' values are def2-TZVPD single points by PySCF 2.15.1, in SMD water unless another continuum is named, on B3LYP-D4's structures, which a learned potential proposed, and with B3LYP-D4's vibrations. Any CCSD(T) is Psi4 1.11's DLPNO, with MP2's correction to the basis limit and ωB97M-V's solvation. The separate reactants are the cluster alone, and the etchant with its waters, each at 1 mol/L but for water, which is pure. Every method's barrier is along the path whose top is the lowest found by ωB97M-V, though it may start from a minimum beside that path, and every method's highest free energy is on that same path, which needn't be the lowest by the other methods. These calculations missed their check against measurements. ωB97M-V's barriers are 13 kJ/mol (17%) off on average for molecules in water, and order 49 of 53 clearly different pairs rightly, but its differences are about as far off as the measured ones are large. Against films' etch rates it's 27 kJ/mol (30%) off for Si, Ge and their compounds, and 44 (54%) too low for metals' oxides. It orders only 24 of 35 clear pairs of films rightly, and wrongly makes nitride faster than silica in dilute HF, and Ge slower than Si in H₂O₂."], "members": [{"member": "SiF₃–NHSiH₃", "note": "Associative.", "ωB97M-V": 39.2, "PBE0-D3(BJ)": 37.8, "r²SCAN-D4": 34.7, "LC-ωPBE-D3(BJ)": 41.4, "ωB97M-V in C-PCM": 48.7}, {"member": "Si(NHSiH₃)F₂–NHSiH₃", "note": "Associative.", "ωB97M-V": 38.1, "PBE0-D3(BJ)": 39.1, "r²SCAN-D4": 35.8, "LC-ωPBE-D3(BJ)": 38.5, "ωB97M-V in C-PCM": 34.4}, {"member": "Si(NHSiH₃)₂F–NHSiH₃", "note": "Associative.", "ωB97M-V": 36.6, "PBE0-D3(BJ)": 39.1, "r²SCAN-D4": 35.1, "LC-ωPBE-D3(BJ)": 37.2, "ωB97M-V in C-PCM": 36.7}], "agreement": {"margin": 4.0, "all methods": {"on_each_member's_sign": {"agree": 3, "disagree": 0}, "on_each_pair's_order": {"agree": 0, "disagree": 0, "too_close_to_tell": 3}}, "PBE0-D3(BJ) against ωB97M-V": {"on_each_member's_sign": {"agree": 3, "disagree": 0}, "on_each_pair's_order": {"agree": 0, "disagree": 0, "too_close_to_tell": 3}, "mean_difference": 0.7, "mean_absolute_difference_as_percent_of_the_mean_size": 4.3, "mean_absolute_difference_in_changes_between_members_as_percent_of_their_mean_size": null}, "r²SCAN-D4 against ωB97M-V": {"on_each_member's_sign": {"agree": 3, "disagree": 0}, "on_each_pair's_order": {"agree": 0, "disagree": 0, "too_close_to_tell": 3}, "mean_difference": -2.77, "mean_absolute_difference_as_percent_of_the_mean_size": 7.3, "mean_absolute_difference_in_changes_between_members_as_percent_of_their_mean_size": null}, "LC-ωPBE-D3(BJ) against ωB97M-V": {"on_each_member's_sign": {"agree": 3, "disagree": 0}, "on_each_pair's_order": {"agree": 0, "disagree": 0, "too_close_to_tell": 3}, "mean_difference": 1.07, "mean_absolute_difference_as_percent_of_the_mean_size": 2.8, "mean_absolute_difference_in_changes_between_members_as_percent_of_their_mean_size": null}, "ωB97M-V in C-PCM against ωB97M-V": {"on_each_member's_sign": {"agree": 3, "disagree": 0}, "on_each_pair's_order": {"agree": 0, "disagree": 0, "too_close_to_tell": 3}, "mean_difference": 1.97, "mean_absolute_difference_as_percent_of_the_mean_size": 11.7, "mean_absolute_difference_in_changes_between_members_as_percent_of_their_mean_size": null}}}, {"quantity": "the path's highest free energy above the separate reactants at 25 °C, in kJ/mol", "methods_and_checks": ["Each cluster is a free molecule, whose name gives the bond that breaks after a dash, or as atoms 1 and 2 of its SMILES, and one step's rate isn't a film's etch rate. The functionals' values are def2-TZVPD single points by PySCF 2.15.1, in SMD water unless another continuum is named, on B3LYP-D4's structures, which a learned potential proposed, and with B3LYP-D4's vibrations. Any CCSD(T) is Psi4 1.11's DLPNO, with MP2's correction to the basis limit and ωB97M-V's solvation. The separate reactants are the cluster alone, and the etchant with its waters, each at 1 mol/L but for water, which is pure. Every method's barrier is along the path whose top is the lowest found by ωB97M-V, though it may start from a minimum beside that path, and every method's highest free energy is on that same path, which needn't be the lowest by the other methods. These calculations missed their check against measurements. ωB97M-V's barriers are 13 kJ/mol (17%) off on average for molecules in water, and order 49 of 53 clearly different pairs rightly, but its differences are about as far off as the measured ones are large. Against films' etch rates it's 27 kJ/mol (30%) off for Si, Ge and their compounds, and 44 (54%) too low for metals' oxides. It orders only 24 of 35 clear pairs of films rightly, and wrongly makes nitride faster than silica in dilute HF, and Ge slower than Si in H₂O₂."], "members": [{"member": "SiF₃–NHSiH₃", "ωB97M-V": 22.8, "PBE0-D3(BJ)": 22.0, "r²SCAN-D4": 20.7, "LC-ωPBE-D3(BJ)": 22.8, "ωB97M-V in C-PCM": 26.5}, {"member": "Si(NHSiH₃)F₂–NHSiH₃", "ωB97M-V": 38.1, "PBE0-D3(BJ)": 39.1, "r²SCAN-D4": 35.8, "LC-ωPBE-D3(BJ)": 38.5, "ωB97M-V in C-PCM": 33.2}, {"member": "Si(NHSiH₃)₂F–NHSiH₃", "ωB97M-V": 36.6, "PBE0-D3(BJ)": 39.1, "r²SCAN-D4": 35.1, "LC-ωPBE-D3(BJ)": 37.2, "ωB97M-V in C-PCM": 36.7}], "agreement": {"margin": 4.0, "all methods": {"on_each_member's_sign": {"agree": 3, "disagree": 0}, "on_each_pair's_order": {"agree": 2, "disagree": 0, "too_close_to_tell": 1}}, "PBE0-D3(BJ) against ωB97M-V": {"on_each_member's_sign": {"agree": 3, "disagree": 0}, "on_each_pair's_order": {"agree": 2, "disagree": 0, "too_close_to_tell": 1}, "mean_difference": 0.9, "mean_absolute_difference_as_percent_of_the_mean_size": 4.4, "mean_absolute_difference_in_changes_between_members_as_percent_of_their_mean_size": 21.6}, "r²SCAN-D4 against ωB97M-V": {"on_each_member's_sign": {"agree": 3, "disagree": 0}, "on_each_pair's_order": {"agree": 2, "disagree": 0, "too_close_to_tell": 1}, "mean_difference": -1.97, "mean_absolute_difference_as_percent_of_the_mean_size": 6.1, "mean_absolute_difference_in_changes_between_members_as_percent_of_their_mean_size": 5.2}, "LC-ωPBE-D3(BJ) against ωB97M-V": {"on_each_member's_sign": {"agree": 3, "disagree": 0}, "on_each_pair's_order": {"agree": 2, "disagree": 0, "too_close_to_tell": 1}, "mean_difference": 0.333, "mean_absolute_difference_as_percent_of_the_mean_size": 1.0, "mean_absolute_difference_in_changes_between_members_as_percent_of_their_mean_size": 3.9}, "ωB97M-V in C-PCM against ωB97M-V": {"on_each_member's_sign": {"agree": 3, "disagree": 0}, "on_each_pair's_order": {"agree": 2, "disagree": 0, "too_close_to_tell": 1}, "mean_difference": -0.367, "mean_absolute_difference_as_percent_of_the_mean_size": 8.9, "mean_absolute_difference_in_changes_between_members_as_percent_of_their_mean_size": 56.2}}}]}